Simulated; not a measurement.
{"series": "Adsorption of SiHx on bare C54-TiSi₂(001)", "what_changes": "the number of H", "about": "These values are gathered from the members' own records, and the series may have further members that aren't given here. A pair of members is compared in the methods that have both. The methods disagree on it if two put it in opposite orders, each by more than any stated margin, and it's otherwise too close to tell if one is within that margin. Signs are counted likewise. A percentage is null where the mean size is within the margin. Agreement between methods doesn't show that they're right.", "quantities": [{"quantity": "adsorption energy, in eV", "methods_and_checks": ["Plane-wave PAW DFT, with one adsorbate in a periodic slab's cell. A learned potential proposed the poses, r²SCAN+rVV10 relaxed the best, and the other functionals took its lowest structure, which they relaxed again on metals and left as it was elsewhere, so another form may be lower in them. Each value is for the lowest structure found in which the adsorbate stays whole, counted from the clean slab and the free adsorbate, and is negative for binding. A member that reacted in every start, or in effect in its lowest structure, is missing. Reactions weren't searched for and no barrier was calculated, so a member with no remark on a lower product may be only metastable too. Members can also differ in their cell, as each one's coverage shows, and unlike surfaces in their slab's thickness and in how fully they're ended."], "members": [{"member": "SiH2", "note": "0.6 per nm²; Si bonded to the surface's Ti at 2.65 Å; counted from a metastable form of the clean slab; its class is unchecked against measurements", "r²SCAN+rVV10": -3.81, "rev-vdW-DF2": -3.45, "optB88-vdW": -3.42, "RPBE": -3.02}, {"member": "SiH3", "note": "0.6 per nm²; H bonded to the surface's Ti at 1.85 Å; counted from a metastable form of the clean slab; its class is unchecked against measurements", "r²SCAN+rVV10": -2.95, "rev-vdW-DF2": -2.84, "optB88-vdW": -2.81, "RPBE": -2.25}, {"member": "SiH4", "note": "0.6 per nm²; H bonded to the surface's Ti at 1.85 Å; counted from a metastable form of the clean slab; its class is unchecked against measurements; its own record has a doubt", "r²SCAN+rVV10": -1.02, "rev-vdW-DF2": -0.95, "optB88-vdW": -0.98, "RPBE": -0.37}], "agreement": {"margin": 0.05, "all methods": {"on_each_member's_sign": {"agree": 3, "disagree": 0}, "on_each_pair's_order": {"agree": 3, "disagree": 0}}, "rev-vdW-DF2 against r²SCAN+rVV10": {"on_each_member's_sign": {"agree": 3, "disagree": 0}, "on_each_pair's_order": {"agree": 3, "disagree": 0}, "mean_difference": 0.18, "mean_absolute_difference_as_percent_of_the_mean_size": 6.9, "mean_absolute_difference_in_changes_between_members_as_percent_of_their_mean_size": 10.4}, "optB88-vdW against r²SCAN+rVV10": {"on_each_member's_sign": {"agree": 3, "disagree": 0}, "on_each_pair's_order": {"agree": 3, "disagree": 0}, "mean_difference": 0.19, "mean_absolute_difference_as_percent_of_the_mean_size": 7.3, "mean_absolute_difference_in_changes_between_members_as_percent_of_their_mean_size": 12.5}, "RPBE against r²SCAN+rVV10": {"on_each_member's_sign": {"agree": 3, "disagree": 0}, "on_each_pair's_order": {"agree": 3, "disagree": 0}, "mean_difference": 0.713, "mean_absolute_difference_as_percent_of_the_mean_size": 27.5, "mean_absolute_difference_in_changes_between_members_as_percent_of_their_mean_size": 5.0}}}]}